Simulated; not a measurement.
{"material": "R-3m NaHoS₂(10-14) on F-43m BN(100)", "family": "junctions of semiconductors and insulators", "design": {"substrate": "BN F-43m", "film": "NaHoS2", "fit": 1}, "method": "One abrupt interface between two stoichiometric slabs in vacuum, at 0 K, with the film strained to the substrate. Indices are on the axes of each space group's standard setting. Each crystal was relaxed beforehand in r²SCAN+rVV10 in VASP. The learned potential PET-MAD ranked its faces and endings, and with D3 chose the arrangement, and but for magnetic metals and some other magnets set the film's thinning and inner displacements and each slab's far face, which DFT holds as they are. r²SCAN+rVV10 in our DFT code (PAW, 480 eV, dipole correction) relaxed up to 6 Å on each side of the interface, and the same atoms of each slab alone, for up to three pairs of endings. The values are those of the pair with the highest work of separation less the cost of its two cuts, which is the potential's less what the bare slabs gain in DFT. Band edges are those of the unstrained bulk crystals in HSE06, plus any spin–orbit shift from r²SCAN in VASP, lined up by the atoms' potentials in each slab's middle, and followed to the interface along any field there.", "check_against_measurements": {"summary": "The valence offsets were compared with published measurements on 103 pairs, whatever face was measured, and the conduction offsets on 40, many of them derived from measured gaps. They were 0.91 and 0.93 eV off (root mean square). Half of the valence offsets were within 0.38 eV, but 19 missed by over 1 eV, and the worst by 3.9 eV. Sorted afterwards, those with a face that is said to be made neutral by a partly filled plane, or with a warning of a field, did no better than predicting no change, and those with a gap of over 6 eV were about 1.2 eV off. The work and the dipole are unchecked. About a fifth of the library was added after this comparison: most of its magnets, ordered alloys and semimetals, every crystal of over 24 atoms, and those with Pr, Nd or a noble gas.", "properties": {"valence offset": {"bar": "missed, with a mean error in a change of 0.92 eV, against a bar of 0.35 and 1.76 for predicting no change", "least_change_taken_as_resolved": "0.95 eV"}, "conduction offset": {"bar": "missed, with a mean error in a change of 0.70 eV, against a bar of 0.35 and 1.42 for predicting no change", "least_change_taken_as_resolved": "0.95 eV"}}}, "known_limit": "Where our DFT code holds a lanthanide's 4f shell in the core, it uses pslibrary's PAW files with an added f projector. That projector was set by agreement with VASP, so a repeat in VASP isn't wholly independent. Our DFT code often warns that a k-mesh, which is shifted off Γ, lacks the crystal's symmetry. For 107 bulk crystals with that warning, the HSE06 gaps were within 0.1 eV of VASP's. Its effect on the slabs is untested.", "warnings": ["The 4f electrons of Ho are held in the core, as for a trivalent atom, by pslibrary's PAW files with an added f projector that was set by agreement with VASP.", "Nothing tests how far the two crystals would react in time, or whether this interface could be grown. Other faces, endings or oxygen contents can give very different values."], "caution": "Some of these results are doubtful; see the notes after them.", "substrate": {"formula": "BN", "space_group": "F-43m", "lattice_lengths_A": [3.611, 3.611, 3.611], "face": "(100)", "cells_in_the_ending": 2, "outer_planes_before_relaxing": "B, N₂ at 0.9 Å, B₂ at 1.8 Å, N₂ at 2.7 Å", "on_the_relaxed_bare_face": "each element's outermost atom lies at a depth of 0.0 Å for B and 0.4 Å for N", "hse06_gap_eV": 5.79, "r2scan_rvv10_gap_without_spin_orbit_coupling_eV": 4.96, "spin_orbit_coupling_included": false, "bare_ionisation_energy_eV": 6.29, "bare_electron_affinity_eV": 0.5}, "film": {"formula": "NaHoS2", "space_group": "R-3m", "lattice_lengths_A": [3.932, 3.932, 19.651], "face": "(10-14)", "cells_in_the_ending": 1, "outer_planes_before_relaxing": "NaHoS₂, NaHoS₂ at 2.9 Å", "on_the_relaxed_bare_face": "each element's outermost atom lies at a depth of 0.0 Å for S, 0.1 Å for Na and 0.3 Å for Ho", "note": "The lattice lengths are the unstrained crystal's, and the bare levels the strained film's.", "hse06_gap_eV": 3.11, "r2scan_rvv10_gap_without_spin_orbit_coupling_eV": 2.61, "spin_orbit_coupling_included": true, "bare_ionisation_energy_eV": 5.79, "bare_electron_affinity_eV": 2.68}, "fit": "2 cells of NaHoS₂(10-14) on 10 of BN(100), with [1-210] along [02-1], in 65.2 Å² and 216 atoms; the film is strained by +2.6% and +1.3% in the plane and −0.6% along its normal", "values": {"valence_offset_eV": -0.37, "conduction_offset_eV": -3.05, "work_of_separation_J_per_m2": 0.99, "shortest_distance_across_A": 1.9, "interface_dipole_eV": -0.87, "alignment": "staggered (type II), with the lower conduction edge in NaHoS₂ and the higher valence edge in BN"}, "standard_errors": {}, "definitions": {"valence_offset_eV": "The film's valence edge less the substrate's.", "conduction_offset_eV": "The film's conduction edge less the substrate's.", "work_of_separation_J_per_m2": "The energy to part the interface into two relaxed slabs, with the film still strained.", "shortest_distance_across_A": "The shortest distance between an atom of the substrate and one of the film.", "interface_dipole_eV": "How far joining raises the film's levels against the substrate's, from where a common vacuum level puts them."}, "search": ["the learned potential PET-MAD, with D3's dispersion, relaxed 32 placings of 2 pairs of endings, and has a work of separation of 1.15 J/m² for this one", "BN(100) is made neutral by a partly filled outer plane, and ends, before relaxing and in 2 cells of its face, in B, N₂ at 0.9 Å, B₂ at 1.8 Å, N₂ at 2.7 Å", "NaHoS₂ ends, before relaxing and in one cell of its face, in NaHoS₂, NaHoS₂ at 2.9 Å", "the potential has no spin, and was given Y in place of Ho"], "other_endings": ["in the same DFT with BN ending in N, B₂ at 0.9 Å, N₂ at 1.8 Å, B₂ at 2.7 Å, which ranks 0.58 J/m² behind: valence offset +2.94 eV, conduction offset +0.25 eV, dipole −1.42 eV and work of separation 0.44 J/m², with a bare ionisation energy of 10.15 eV for BN and S–N nearest across (its joined cell's furthest atom, of S, moved 0.43 Å; less sure, for states deep in a bare slab's gap)"], "bonding": "shortest distance across 1.90 Å (S–B, the film's atom first); contacts within 1.17 times their covalent radii and 0.7 Å of both atoms' shortest: S–B 4.6 per nm² at 1.90–2.04 Å, Ho–N 7.7 per nm² at 2.37–2.98 Å, Na–B 1.5 per nm² at 2.59 Å, Ho–B 3.1 per nm² at 2.66–3.00 Å", "structure": {"cell_A": [[-2.553, 7.659, 0.0], [-7.659, -2.553, 0.0], [0.0, 0.0, 46.08]], "symbols": "B N N B B N N B B N N B B N N B B N N B B N N B B N N B B N N B B N N B B N N B B N N B B N N B B N N B B N N B B N N B B N N B B N N B B N N B B N N B B N N B B N N B B N N B B N N B B N N B B N N B B N N B B N N B B N N B B N N B B N N B B N N B B N N B B N N B B N N B B N N B B N N B B N N B B N N B B N N B B N N B S Na Ho S S Na Ho S S Na Ho S S Na Ho S S Na Ho S S Na Ho S S Na Ho S S Na Ho S S Na Ho S S Na Ho S S Na Ho S S Na Ho S S Na Ho S S Na Ho S", "substrate_atoms": 160, "positions_from_the_learned_potential_A": [[-5.11, 0.0, 6.83], [-5.11, 3.84, 7.22], [-5.11, 1.27, 7.22], [-6.38, 3.83, 8.12], [-6.38, 1.28, 8.12], [-6.37, 2.55, 9.03], [-3.84, 2.55, 9.03], [-5.11, 0.0, 9.94], [-5.11, 2.55, 9.94], [-5.11, 3.83, 10.83], [-5.11, 1.28, 10.83], [-6.38, 3.83, 11.73], [-6.38, 1.28, 11.73], [-6.38, 2.55, 12.63], [-3.83, 2.55, 12.63], [-5.11, 0.0, 13.53], [-5.11, 2.55, 13.53], [-5.11, 3.83, 14.44], [-5.11, 1.28, 14.44], [-3.83, 1.28, 15.34], [-6.38, 1.28, 15.34], [-6.38, 2.55, 16.24], [-3.83, 2.55, 16.24], [-5.12, 0.0, 17.14], [-5.11, 2.55, 17.14], [-5.09, 3.82, 18.03], [-5.13, 1.26, 18.07], [-3.85, 1.31, 18.94], [-6.42, 1.26, 19.01], [-6.33, 2.57, 19.92], [-3.87, 2.56, 19.83], [-5.05, 2.38, 20.54], [-7.66, 2.55, 6.83], [-5.11, -1.27, 7.22], [-7.66, 3.82, 7.22], [-6.38, -1.28, 8.12], [-8.93, 3.83, 8.12], [-8.92, 5.11, 9.03], [-6.4, 5.11, 9.03], [-7.66, 2.55, 9.94], [-7.66, 5.11, 9.94], [-5.11, -1.28, 10.83], [-7.66, 3.83, 10.83], [-6.38, -1.28, 11.73], [-8.94, 3.83, 11.73], [-8.94, 5.11, 12.63], [-6.38, 5.11, 12.63], [-7.66, 2.55, 13.53], [-7.66, 5.11, 13.53], [-5.11, -1.28, 14.44], [-7.66, 3.83, 14.44], [-6.38, 3.83, 15.34], [-8.94, 3.83, 15.34], [-8.94, 5.11, 16.24], [-6.38, 5.11, 16.24], [-7.66, 2.55, 17.14], [-7.67, 5.1, 17.14], [-5.12, -1.25, 18.03], [-7.65, 3.8, 18.05], [-6.32, 3.79, 18.92], [-8.91, 3.79, 18.97], [-8.83, 5.14, 19.91], [-6.33, 5.09, 19.69], [-7.53, 5.11, 20.23], [-0.0, 0.0, 6.83], [-7.66, 1.29, 7.22], [-7.66, -1.28, 7.22], [-1.28, 3.83, 8.12], [-1.28, 1.28, 8.12], [-1.26, 2.55, 9.03], [-6.4, -0.0, 9.03], [-10.21, 5.11, 9.94], [-7.66, 0.0, 9.94], [-7.66, 1.28, 10.83], [-7.66, -1.28, 10.83], [-1.28, 3.83, 11.73], [-1.28, 1.28, 11.73], [-1.28, 2.55, 12.63], [-6.38, 0.0, 12.63], [-7.66, -2.55, 13.53], [-7.66, 0.0, 13.53], [-7.66, 1.28, 14.44], [-7.66, -1.28, 14.44], [-6.38, -1.28, 15.34], [-1.28, 1.28, 15.34], [-1.28, 2.55, 16.24], [-6.38, 0.0, 16.24], [-10.2, 5.1, 17.14], [-7.65, 0.0, 17.15], [-7.66, 1.29, 18.06], [-7.66, -1.3, 18.04], [-6.41, -1.24, 18.98], [-1.3, 1.32, 18.89], [-1.33, 2.56, 19.7], [-6.53, -0.03, 19.96], [-7.89, -0.01, 20.52], [-2.56, 2.55, 6.83], [-2.55, 6.39, 7.22], [-2.55, 3.82, 7.22], [-3.83, 6.38, 8.12], [-3.83, 3.83, 8.12], [-3.82, 5.11, 9.03], [-8.95, 2.55, 9.03], [-2.55, 2.55, 9.94], [-2.55, 5.11, 9.94], [-2.55, 6.38, 10.83], [-2.55, 3.83, 10.83], [-3.83, 6.38, 11.73], [-3.83, 3.83, 11.73], [-3.83, 5.11, 12.63], [-8.94, 2.55, 12.63], [-2.55, 2.55, 13.53], [-2.55, 5.11, 13.53], [-2.55, 6.38, 14.44], [-2.55, 3.83, 14.44], [-1.28, 3.83, 15.34], [-3.83, 3.83, 15.34], [-3.83, 5.11, 16.24], [-8.94, 2.55, 16.24], [-2.56, 2.56, 17.13], [-2.55, 5.1, 17.14], [-2.53, 6.4, 18.06], [-2.56, 3.84, 18.02], [-1.32, 3.84, 18.94], [-3.81, 3.84, 18.99], [-3.75, 5.11, 19.85], [-8.95, 2.54, 19.91], [-2.56, 5.34, 20.57], [-5.11, 5.11, 6.83], [-2.55, 1.29, 7.22], [-5.11, 6.38, 7.22], [-3.83, 1.28, 8.12], [-3.83, -1.28, 8.12], [-3.82, -0.0, 9.03], [-1.29, -0.0, 9.03], [-5.11, 5.11, 9.94], [-2.55, 0.0, 9.94], [-2.55, 1.28, 10.83], [-5.11, 6.38, 10.83], [-3.83, 1.28, 11.73], [-3.83, -1.28, 11.73], [-3.83, 0.0, 12.63], [-1.28, 0.0, 12.63], [-5.11, 5.11, 13.53], [-2.55, 0.0, 13.53], [-2.55, 1.28, 14.44], [-5.11, 6.38, 14.44], [-3.83, 6.38, 15.34], [-3.83, -1.28, 15.34], [-3.83, 0.0, 16.24], [-1.28, 0.0, 16.24], [-5.1, 5.09, 17.13], [-2.55, -0.0, 17.12], [-2.58, 1.28, 18.01], [-5.09, 6.37, 18.01], [-3.81, 6.34, 18.96], [-6.37, 6.36, 18.87], [-3.86, -0.05, 19.86], [-1.3, 0.03, 19.84], [-2.57, -0.01, 20.15], [-1.65, 2.55, 39.25], [-6.65, -1.23, 39.15], [-2.68, 0.08, 38.98], [-5.14, 1.39, 39.08], [-4.15, 3.85, 36.35], [-1.45, 2.62, 36.37], [-5.33, 1.33, 36.36], [-6.46, -1.18, 36.28], [-5.39, 1.31, 33.6], [-2.7, 0.08, 33.54], [-6.53, -1.2, 33.54], [-1.29, 2.67, 33.48], [-7.9, 2.6, 30.82], [-5.21, 1.37, 30.76], [-1.38, 2.64, 30.76], [-2.52, 0.13, 30.7], [-1.46, 2.62, 28.04], [-6.43, -1.17, 27.98], [-2.6, 0.11, 27.98], [-5.02, 1.42, 27.92], [-3.96, 3.9, 25.24], [-1.22, 2.7, 25.28], [-5.13, 1.44, 25.23], [-6.22, -1.07, 24.95], [-5.0, 1.59, 22.34], [-2.07, 0.12, 22.68], [-7.61, 2.68, 21.97], [-8.35, 0.07, 22.37], [-2.93, 6.38, 39.25], [-7.93, 2.6, 39.15], [-3.96, 3.91, 38.98], [-6.42, 5.22, 39.08], [-2.87, 0.02, 36.35], [-2.73, 6.45, 36.37], [-6.6, 5.16, 36.36], [-7.73, 2.65, 36.28], [-6.67, 5.14, 33.6], [-3.98, 3.9, 33.54], [-7.81, 2.63, 33.54], [-2.57, 6.5, 33.48], [-6.62, -1.23, 30.82], [-6.48, 5.2, 30.76], [-2.65, 6.47, 30.76], [-3.79, 3.96, 30.7], [-2.74, 6.45, 28.04], [-7.71, 2.66, 27.98], [-3.88, 3.94, 27.98], [-6.3, 5.25, 27.92], [-2.69, 0.08, 25.25], [-2.5, 6.44, 25.2], [-6.45, 5.18, 25.22], [-7.53, 2.68, 25.0], [-6.47, 5.11, 22.52], [-3.79, 3.94, 22.45], [-5.92, -0.93, 22.12], [-2.44, 6.17, 22.28]], "relaxed_positions_A": [[-5.11, 0.0, 6.83], [-5.11, 3.84, 7.22], [-5.11, 1.27, 7.22], [-6.38, 3.83, 8.12], [-6.38, 1.28, 8.12], [-6.37, 2.55, 9.03], [-3.84, 2.55, 9.03], [-5.11, 0.0, 9.94], [-5.11, 2.55, 9.94], [-5.11, 3.83, 10.83], [-5.11, 1.28, 10.83], [-6.38, 3.83, 11.73], [-6.38, 1.28, 11.73], [-6.38, 2.55, 12.63], [-3.83, 2.55, 12.63], [-5.11, 0.0, 13.53], [-5.11, 2.55, 13.53], [-5.11, 3.83, 14.44], [-5.11, 1.28, 14.44], [-3.83, 1.28, 15.34], [-6.38, 1.28, 15.34], [-6.38, 2.55, 16.24], [-3.83, 2.55, 16.24], [-5.12, 0.0, 17.14], [-5.1, 2.55, 17.15], [-5.09, 3.82, 18.03], [-5.12, 1.25, 18.07], [-3.84, 1.31, 18.96], [-6.41, 1.27, 19.01], [-6.33, 2.57, 19.94], [-3.86, 2.56, 19.85], [-5.04, 2.4, 20.52], [-7.66, 2.55, 6.83], [-5.11, -1.27, 7.22], [-7.66, 3.82, 7.22], [-6.38, -1.28, 8.12], [-8.93, 3.83, 8.12], [-8.92, 5.11, 9.03], [-6.4, 5.11, 9.03], [-7.66, 2.55, 9.94], [-7.66, 5.11, 9.94], [-5.11, -1.28, 10.83], [-7.66, 3.83, 10.83], [-6.38, -1.28, 11.73], [-8.94, 3.83, 11.73], [-8.94, 5.11, 12.63], [-6.38, 5.11, 12.63], [-7.66, 2.55, 13.53], [-7.66, 5.11, 13.53], [-5.11, -1.28, 14.44], [-7.66, 3.83, 14.44], [-6.38, 3.83, 15.34], [-8.94, 3.83, 15.34], [-8.94, 5.11, 16.24], [-6.38, 5.11, 16.24], [-7.66, 2.54, 17.14], [-7.67, 5.1, 17.14], [-5.12, -1.25, 18.04], [-7.66, 3.8, 18.05], [-6.32, 3.79, 18.93], [-8.92, 3.78, 18.97], [-8.86, 5.17, 19.93], [-6.33, 5.09, 19.71], [-7.56, 5.07, 20.16], [-0.0, 0.0, 6.83], [-7.66, 1.29, 7.22], [-7.66, -1.28, 7.22], [-1.28, 3.83, 8.12], [-1.28, 1.28, 8.12], [-1.26, 2.55, 9.03], [-6.4, -0.0, 9.03], [-10.21, 5.11, 9.94], [-7.66, 0.0, 9.94], [-7.66, 1.28, 10.83], [-7.66, -1.28, 10.83], [-1.28, 3.83, 11.73], [-1.28, 1.28, 11.73], [-1.28, 2.55, 12.63], [-6.38, 0.0, 12.63], [-7.66, -2.55, 13.53], [-7.66, 0.0, 13.53], [-7.66, 1.28, 14.44], [-7.66, -1.28, 14.44], [-6.38, -1.28, 15.34], [-1.28, 1.28, 15.34], [-1.28, 2.55, 16.24], [-6.38, 0.0, 16.24], [-10.21, 5.11, 17.15], [-7.66, 0.01, 17.15], [-7.65, 1.3, 18.06], [-7.66, -1.29, 18.04], [-6.42, -1.23, 18.97], [-1.29, 1.33, 18.92], [-1.32, 2.56, 19.74], [-6.52, -0.01, 19.95], [-7.86, 0.0, 20.52], [-2.56, 2.55, 6.83], [-2.55, 6.39, 7.22], [-2.55, 3.82, 7.22], [-3.83, 6.38, 8.12], [-3.83, 3.83, 8.12], [-3.82, 5.11, 9.03], [-8.95, 2.55, 9.03], [-2.55, 2.55, 9.94], [-2.55, 5.11, 9.94], [-2.55, 6.38, 10.83], [-2.55, 3.83, 10.83], [-3.83, 6.38, 11.73], [-3.83, 3.83, 11.73], [-3.83, 5.11, 12.63], [-8.94, 2.55, 12.63], [-2.55, 2.55, 13.53], [-2.55, 5.11, 13.53], [-2.55, 6.38, 14.44], [-2.55, 3.83, 14.44], [-1.28, 3.83, 15.34], [-3.83, 3.83, 15.34], [-3.83, 5.11, 16.24], [-8.94, 2.55, 16.24], [-2.56, 2.56, 17.14], [-2.55, 5.1, 17.15], [-2.54, 6.4, 18.07], [-2.55, 3.84, 18.04], [-1.31, 3.83, 18.96], [-3.8, 3.84, 18.99], [-3.76, 5.11, 19.89], [-8.95, 2.56, 19.92], [-2.55, 5.34, 20.58], [-5.11, 5.11, 6.83], [-2.55, 1.29, 7.22], [-5.11, 6.38, 7.22], [-3.83, 1.28, 8.12], [-3.83, -1.28, 8.12], [-3.82, -0.0, 9.03], [-1.29, -0.0, 9.03], [-5.11, 5.11, 9.94], [-2.55, 0.0, 9.94], [-2.55, 1.28, 10.83], [-5.11, 6.38, 10.83], [-3.83, 1.28, 11.73], [-3.83, -1.28, 11.73], [-3.83, 0.0, 12.63], [-1.28, 0.0, 12.63], [-5.11, 5.11, 13.53], [-2.55, 0.0, 13.53], [-2.55, 1.28, 14.44], [-5.11, 6.38, 14.44], [-3.83, 6.38, 15.34], [-3.83, -1.28, 15.34], [-3.83, 0.0, 16.24], [-1.28, 0.0, 16.24], [-5.1, 5.09, 17.14], [-2.55, 0.0, 17.14], [-2.57, 1.28, 18.03], [-5.09, 6.37, 18.03], [-3.81, 6.35, 18.98], [-6.37, 6.37, 18.89], [-3.87, -0.05, 19.88], [-1.3, 0.03, 19.86], [-2.57, -0.02, 20.17], [-1.63, 2.54, 39.26], [-6.63, -1.25, 39.16], [-2.66, 0.07, 38.99], [-5.12, 1.38, 39.09], [-4.12, 3.84, 36.36], [-1.43, 2.61, 36.38], [-5.3, 1.32, 36.37], [-6.43, -1.19, 36.29], [-5.37, 1.3, 33.61], [-2.68, 0.06, 33.55], [-6.51, -1.21, 33.55], [-1.27, 2.66, 33.49], [-7.87, 2.59, 30.83], [-5.18, 1.36, 30.77], [-1.35, 2.63, 30.77], [-2.49, 0.12, 30.71], [-1.44, 2.61, 28.05], [-6.41, -1.18, 27.99], [-2.58, 0.1, 27.99], [-5.0, 1.41, 27.93], [-3.93, 3.89, 25.3], [-1.17, 2.71, 25.26], [-5.1, 1.43, 25.24], [-6.15, -1.06, 24.94], [-4.96, 1.63, 22.4], [-1.98, 0.15, 22.69], [-7.57, 2.7, 21.98], [-8.2, 0.08, 22.4], [-2.91, 6.37, 39.26], [-7.9, 2.58, 39.16], [-3.94, 3.9, 38.99], [-6.39, 5.21, 39.09], [-2.85, 0.01, 36.36], [-2.71, 6.44, 36.38], [-6.58, 5.15, 36.37], [-7.71, 2.64, 36.29], [-6.65, 5.13, 33.61], [-3.96, 3.89, 33.55], [-7.78, 2.62, 33.55], [-2.54, 6.49, 33.49], [-6.6, -1.24, 30.83], [-6.46, 5.19, 30.77], [-2.63, 6.46, 30.77], [-3.77, 3.95, 30.71], [-2.72, 6.44, 28.05], [-7.68, 2.65, 27.99], [-3.85, 3.93, 27.99], [-6.27, 5.24, 27.93], [-2.65, 0.08, 25.29], [-2.45, 6.43, 25.19], [-6.41, 5.18, 25.23], [-7.48, 2.68, 25.05], [-6.38, 5.11, 22.61], [-3.82, 3.98, 22.48], [-5.77, -0.85, 22.03], [-2.38, 6.14, 22.32]], "largest_force_eV_per_A": 0.158}, "notes_on_the_results": {"warnings": ["BN's bare levels, and so the dipole, are those of its partly filled plane, and may be far from a real surface's. So may the line-up, where the crystals hardly bond."]}, "run_times": ["structure search with the learned potential PET-MAD and D3 (216 atoms): 968 s on 16 vCPUs (AMD EPYC).", "r²SCAN+rVV10 potentials and edges of a bulk crystal in our DFT code, 2 runs (2 to 4 atoms): 4 to 5 s each on 16 vCPUs (AMD EPYC).", "HSE06 band edges of a bulk crystal in our DFT code (2 atoms): 6 s on 16 vCPUs (AMD EPYC).", "HSE06 band edges of a bulk crystal in our DFT code (4 atoms): 23 s on 16 vCPUs (Intel Xeon).", "r²SCAN+rVV10 relaxation of a slab in our DFT code, 6 runs (56 to 216 atoms): 109 to 918 s each on 16 vCPUs (AMD EPYC, Intel Xeon).", "r²SCAN+rVV10 single point of a slab in our DFT code, 5 runs (56 to 216 atoms): 38 to 263 s each on 16 vCPUs (AMD EPYC, Intel Xeon)."]}